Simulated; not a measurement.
{"subject": "A substitution in water: the Si–O bond of Si(OSiH₃)₂(OH)–OH, attacked in water by water, with 3 further water molecules", "context": "The cluster is a free molecule that stands for one site of SiO₂, with no lattice to hold it. The etchant is met in rinses and every aqueous bath. Clusters and etchants are crossed systematically, so this needn't be a workable etch, and one step's rate isn't a film's etch rate.", "cluster_smiles": "O[Si:1](O[SiH3])(O[SiH3])[OH:2]", "etchant_smiles": "[OH2:3]", "numbered_atoms": "1 is the centre, 2 leaves it, and 3 or an atom like it attacks. Protons on N, O, S and halogens are free to move, so the names are of the starting forms.", "total_charge": 0, "method": {"search": "A learned potential (OrbMol-v2), with a correction for the solvent that we fitted to DFT, searched at random for the complexes, intermediates and saddles, with protons passing directly or by way of the other molecules. It kept only paths on which the named etchant breaks the named bond, though a water may bind the centre too, and which leave the cluster's other bonds whole. So an attack by another of the molecules, on another bond or on a capping group may be faster. Most of that search ran on a quicker network that we taught to copy the potential, which then refined the lowest. All structures are closed shells, so no path by way of radicals, or of the solid's own electrons and holes, was searched.", "structures_and_vibrations": "B3LYP-D4 in PySCF, in a C-PCM continuum of water with SMD's radii (but at least 2 Å for metals), then converged the lowest candidates, followed each saddle downhill to both its ends by relaxations in short steps, and gave the vibrations, by differences of its forces. Its basis is def2-SVP on H to F, and def2-TZVP on heavier atoms without the main groups' f functions, with diffuse functions on N, chalcogens and halogens. Every structure, vibration and energy here is from DFT or beyond. ", "energies": "Final energies are single points by PySCF, in the def2-TZVPD basis with density fitting, in SMD's continuum of water at 25 °C, with SMD18's radii for Br and I and at least 2 Å for each metal. Elements past Kr have def2's scalar-relativistic core potentials, and there is no other relativity, no spin–orbit coupling and no counterpoise correction. The second continuum is C-PCM, with 1.2 times the van der Waals radii (1.32 Å for H, and at least 2.4 Å for metals) and no surface tensions. The values in a vacuum are on the same structures. There most ions with two or more negative charges don't bind their last electrons, which only the basis holds in.", "charges_and_bond_orders": "Charges, Wiberg's bond orders (both in intrinsic atomic orbitals) and frontier levels are ωB97M-V's in SMD. Atoms are numbered by their lines in that point's own structure, and angles are in degrees.", "free_energies": "A free energy adds to each method's energy the zero-point and thermal terms of a rigid rotor and harmonic oscillator, with Grimme's free-rotor entropy for soft modes, at 1 mol/L. Each state is the lowest arrangement that was found for it, with no symmetry number or entropy of conformers, so values are for one bond. Changes of conformer and of hydrogen bonds, the moves of protons away from an intermediate's centre or within the reactants' and products' complexes, and a metal's uptake of water are all taken to be fast.", "barriers_and_rates": "The barrier is the largest rise in free energy along the path, from the separate reactants, their complex, or any intermediate that is reached before that rise's top. B3LYP-D4, with estimated thermal terms, judges which minima off the path are so reached. But where such a minimum seemed deep enough to raise the barrier, and its way in lay within about 30 kJ/mol of that top, ωB97M-V at 25 °C settles it for all methods. Every method's barrier is along the path that is lowest by ωB97M-V, which needn't be its own lowest. Rates are Eyring's, with no tunnelling or recrossing. The continuum is that of pure water at 25 °C at every temperature, which is a rough stand-in for a hot or concentrated bath, and its own entropy is counted in the energy. Bringing molecules together costs a gas's entropy here, so a barrier from the separate reactants probably grows too fast with temperature, by roughly 15 kJ/mol in 100 K, and these rates give no reliable activation energy."}, "known_errors": "These calculations missed their check against measurements, in every method. On 31 measured rates of molecules in water, ωB97M-V's barriers are 13 kJ/mol (17%) off on average, which is over a hundredfold in rate. It orders 49 of 53 clearly different pairs of molecules' rates rightly, but its differences are about as far off as the measured ones are large. Against 19 etch rates of Si, Ge and their compounds, each taken as one site's barrier, it's 27 kJ/mol (30%) off, and orders only 16 of 21 clear pairs rightly, so it doesn't predict selectivities. Its 22 activation energies are 30 kJ/mol (51%) too low on average. No molecule tested an oxidation, fluoride's attack on Si, or any bond of Si or Ge but Si–O, and nothing tested HfO₂, ZrO₂, a low-k film or any III–V compound but AlN. For Si–O bonds, ωB97M-V's barriers are 13 kJ/mol (19%) too high on average for four methylsiloxanes with H₃O⁺ and OH⁻, but 30 (30%) too low against six etch rates of silica. In our own tests, three new searches in place of the one, with an earlier and less thorough way of following them up, moved 102 barriers by 4 kJ/mol (6%) on average, 13 of them by over 10, and by at most 26. Converging and vibrating the structures again in a triple-zeta basis on every atom moved 21 smaller cases' barriers by 1.2 kJ/mol (1.4%) on average, and by at most 4. The forces leave out the grid's response. Adding it, on a finer grid, moved 34 structures' free energies by 0.3 kJ/mol on average (0.4% of a typical barrier), and by at most 3.", "separate_reactants": {"about": "The zero of every level is the cluster alone at 1 mol/L, and the etchant together with its waters at 13.8 mol/L, which is pure water's 55.3 shared among such clusters, each in the continuum.", "cluster": {"centre": "Si2", "centre's_charge": 1.96, "centre's_neighbours": [{"atoms": "Si2–O3", "group": "OH, which leaves", "length_ang": 1.636, "bond_order": 0.75, "charge": -0.91, "hydrogen_bonds_accepted": 0}, {"atoms": "Si2–O1", "group": "OH", "length_ang": 1.633, "bond_order": 0.76, "charge": -0.91, "hydrogen_bonds_accepted": 0, "angle_from_the_leaving_atom": 113}, {"atoms": "Si2–O4", "group": "O(Si)", "length_ang": 1.619, "bond_order": 0.72, "charge": -1.02, "hydrogen_bonds_accepted": 0, "angle_from_the_leaving_atom": 106}, {"atoms": "Si2–O6", "group": "O(Si)", "length_ang": 1.619, "bond_order": 0.73, "charge": -1.02, "hydrogen_bonds_accepted": 0, "angle_from_the_leaving_atom": 112}], "highest_filled_eV": -11.099, "lowest_empty_eV": 0.637, "imaginary_modes_counted_as_real_per_cm": ["16i"]}, "etchant_with_its_waters": {"molecules": "4 H₂O", "highest_filled_eV": -11.552}}, "mechanism": "associative: the centre takes a new group, and the bond breaks afterwards", "lowest_path_found": [{"point": "the reactants' complex", "molecules": "Si₃H₈O₄ + 4 H₂O", "free_energy_at_25_C_kJ_per_mol": {"ωB97M-V": 12.0, "PBE0-D3(BJ)": 7.2, "r²SCAN-D4": 6.0, "LC-ωPBE-D3(BJ)": 12.7, "ωB97M-V in C-PCM": 11.7}, "energy_without_thermal_terms_by_ωB97M-V_kJ_per_mol": -41.1, "centre": "Si2", "centre's_charge": 1.94, "centre's_neighbours": [{"atoms": "Si2–O7", "group": "OH, which leaves", "length_ang": 1.634, "bond_order": 0.75, "charge": -0.92, "hydrogen_bonds_accepted": 1}, {"atoms": "Si2–O1", "group": "OH", "length_ang": 1.629, "bond_order": 0.77, "charge": -0.93, "hydrogen_bonds_accepted": 0, "angle_from_the_leaving_atom": 112}, {"atoms": "Si2–O3", "group": "O(Si)", "length_ang": 1.622, "bond_order": 0.73, "charge": -1.02, "hydrogen_bonds_accepted": 0, "angle_from_the_leaving_atom": 112}, {"atoms": "Si2–O5", "group": "O(Si)", "length_ang": 1.626, "bond_order": 0.71, "charge": -1.02, "hydrogen_bonds_accepted": 0, "angle_from_the_leaving_atom": 106}], "imaginary_modes_counted_as_real_per_cm": ["11i"]}, {"point": "saddle 1", "what": "Between the two ends of its descents, Si2–O11 forms.", "unstable_mode_per_cm": "119i", "that_mode_mostly_changes": ["Si2–O11"], "free_energy_at_25_C_kJ_per_mol": {"ωB97M-V": 53.2, "PBE0-D3(BJ)": 58.6, "r²SCAN-D4": 52.1, "LC-ωPBE-D3(BJ)": 59.2, "ωB97M-V in C-PCM": 53.3}, "energy_without_thermal_terms_by_ωB97M-V_kJ_per_mol": -7.4, "centre": "Si2", "centre's_charge": 1.9, "centre's_neighbours": [{"atoms": "Si2–O7", "group": "OH, which leaves", "length_ang": 1.646, "bond_order": 0.75, "charge": -0.9, "hydrogen_bonds_accepted": 0}, {"atoms": "Si2–O1", "group": "OH", "length_ang": 1.662, "bond_order": 0.7, "charge": -0.87, "hydrogen_bonds_accepted": 1, "angle_from_the_leaving_atom": 119}, {"atoms": "Si2–O3", "group": "O(Si)", "length_ang": 1.64, "bond_order": 0.69, "charge": -1.02, "hydrogen_bonds_accepted": 0, "angle_from_the_leaving_atom": 118}, {"atoms": "Si2–O5", "group": "O(Si)", "length_ang": 1.673, "bond_order": 0.64, "charge": -1.03, "hydrogen_bonds_accepted": 0, "angle_from_the_leaving_atom": 98}, {"atoms": "Si2–O11", "group": "OH₂", "length_ang": 2.272, "bond_order": 0.22, "charge": -0.75, "hydrogen_bonds_accepted": 0, "angle_from_the_leaving_atom": 81}]}, {"point": "intermediate 1", "what": "an adduct", "molecules": "Si₃H₁₀O₅ + 3 H₂O", "free_energy_at_25_C_kJ_per_mol": {"ωB97M-V": 47.1, "PBE0-D3(BJ)": 50.1, "r²SCAN-D4": 44.1, "LC-ωPBE-D3(BJ)": 48.8, "ωB97M-V in C-PCM": 49.0}, "energy_without_thermal_terms_by_ωB97M-V_kJ_per_mol": -9.3, "centre": "Si2", "centre's_charge": 1.87, "centre's_neighbours": [{"atoms": "Si2–O7", "group": "OH, which leaves", "length_ang": 1.681, "bond_order": 0.68, "charge": -0.88, "hydrogen_bonds_accepted": 1}, {"atoms": "Si2–O1", "group": "OH", "length_ang": 1.664, "bond_order": 0.72, "charge": -0.9, "hydrogen_bonds_accepted": 0, "angle_from_the_leaving_atom": 121}, {"atoms": "Si2–O3", "group": "O(Si)", "length_ang": 1.659, "bond_order": 0.67, "charge": -1.02, "hydrogen_bonds_accepted": 0, "angle_from_the_leaving_atom": 117}, {"atoms": "Si2–O5", "group": "O(Si)", "length_ang": 1.713, "bond_order": 0.59, "charge": -1.03, "hydrogen_bonds_accepted": 0, "angle_from_the_leaving_atom": 94}, {"atoms": "Si2–O10", "group": "OH₂", "length_ang": 1.963, "bond_order": 0.37, "charge": -0.72, "hydrogen_bonds_accepted": 0, "angle_from_the_leaving_atom": 85}], "imaginary_modes_counted_as_real_per_cm": ["38i"]}, {"point": "saddle 2", "what": "Between the two ends of its descents, H25 moves from O8 to O10 and H27 moves from O10 to O11.", "unstable_mode_per_cm": "645i", "that_mode_mostly_changes": ["O11–H27", "O10–H27"], "free_energy_at_25_C_kJ_per_mol": {"ωB97M-V": 87.5, "PBE0-D3(BJ)": 80.7, "r²SCAN-D4": 71.0, "LC-ωPBE-D3(BJ)": 84.2, "ωB97M-V in C-PCM": 96.6}, "energy_without_thermal_terms_by_ωB97M-V_kJ_per_mol": 22.0, "note": "By ωB97M-V, with the thermal terms, it lies under a neighbouring minimum, and so is no barrier from that side.", "centre": "Si2", "centre's_charge": 1.86, "centre's_neighbours": [{"atoms": "Si2–O7", "group": "OH, which leaves", "length_ang": 1.702, "bond_order": 0.65, "charge": -0.88, "hydrogen_bonds_accepted": 1}, {"atoms": "Si2–O1", "group": "OH", "length_ang": 1.682, "bond_order": 0.71, "charge": -0.92, "hydrogen_bonds_accepted": 0, "angle_from_the_leaving_atom": 121}, {"atoms": "Si2–O3", "group": "O(Si)", "length_ang": 1.699, "bond_order": 0.6, "charge": -1.01, "hydrogen_bonds_accepted": 1, "angle_from_the_leaving_atom": 117}, {"atoms": "Si2–O5", "group": "O(Si)", "length_ang": 1.76, "bond_order": 0.56, "charge": -1.04, "hydrogen_bonds_accepted": 0, "angle_from_the_leaving_atom": 91}, {"atoms": "Si2–O8", "group": "OH", "length_ang": 1.788, "bond_order": 0.52, "charge": -0.86, "hydrogen_bonds_accepted": 1, "angle_from_the_leaving_atom": 90}], "other_changing_bonds": [{"atoms": "O8–H25", "length_ang": 1.49, "bond_order": 0.21}, {"atoms": "O10–H25", "length_ang": 1.043, "bond_order": 0.63}, {"atoms": "O10–H27", "length_ang": 1.199, "bond_order": 0.43}, {"atoms": "O11–H27", "length_ang": 1.225, "bond_order": 0.41}]}, {"point": "intermediate 2", "what": "an adduct", "molecules": "Si₃H₉O₅⁻ + H₃O⁺ + 2 H₂O", "free_energy_at_25_C_kJ_per_mol": {"ωB97M-V": 89.9, "PBE0-D3(BJ)": 85.6, "r²SCAN-D4": 77.5, "LC-ωPBE-D3(BJ)": 89.4, "ωB97M-V in C-PCM": 95.8}, "energy_without_thermal_terms_by_ωB97M-V_kJ_per_mol": 18.9, "centre": "Si2", "centre's_charge": 1.86, "centre's_neighbours": [{"atoms": "Si2–O7", "group": "OH, which leaves", "length_ang": 1.698, "bond_order": 0.66, "charge": -0.87, "hydrogen_bonds_accepted": 1}, {"atoms": "Si2–O1", "group": "OH", "length_ang": 1.753, "bond_order": 0.6, "charge": -0.94, "hydrogen_bonds_accepted": 0, "angle_from_the_leaving_atom": 94}, {"atoms": "Si2–O3", "group": "O(Si)", "length_ang": 1.677, "bond_order": 0.64, "charge": -1.01, "hydrogen_bonds_accepted": 0, "angle_from_the_leaving_atom": 121}, {"atoms": "Si2–O5", "group": "O(Si)", "length_ang": 1.806, "bond_order": 0.48, "charge": -0.97, "hydrogen_bonds_accepted": 1, "angle_from_the_leaving_atom": 88}, {"atoms": "Si2–O9", "group": "OH", "length_ang": 1.698, "bond_order": 0.66, "charge": -0.87, "hydrogen_bonds_accepted": 1, "angle_from_the_leaving_atom": 118}]}, {"point": "saddle 3", "what": "Between the two ends of its descents, H27 moves from O11 to O7.", "unstable_mode_per_cm": "448i", "that_mode_mostly_changes": ["O7–H27", "O11–H27"], "free_energy_at_25_C_kJ_per_mol": {"ωB97M-V": 78.2, "PBE0-D3(BJ)": 74.4, "r²SCAN-D4": 65.1, "LC-ωPBE-D3(BJ)": 75.2, "ωB97M-V in C-PCM": 85.6}, "energy_without_thermal_terms_by_ωB97M-V_kJ_per_mol": 19.9, "note": "By ωB97M-V, with the thermal terms, it lies under a neighbouring minimum, and so is no barrier from that side.", "centre": "Si2", "centre's_charge": 1.87, "centre's_neighbours": [{"atoms": "Si2–O7", "group": "OH₂, which leaves", "length_ang": 1.747, "bond_order": 0.55, "charge": -0.76, "hydrogen_bonds_accepted": 0}, {"atoms": "Si2–O1", "group": "OH", "length_ang": 1.679, "bond_order": 0.7, "charge": -0.91, "hydrogen_bonds_accepted": 0, "angle_from_the_leaving_atom": 118}, {"atoms": "Si2–O3", "group": "O(Si)", "length_ang": 1.742, "bond_order": 0.57, "charge": -1.04, "hydrogen_bonds_accepted": 0, "angle_from_the_leaving_atom": 88}, {"atoms": "Si2–O5", "group": "O(Si)", "length_ang": 1.76, "bond_order": 0.53, "charge": -1.01, "hydrogen_bonds_accepted": 1, "angle_from_the_leaving_atom": 87}, {"atoms": "Si2–O9", "group": "OH", "length_ang": 1.679, "bond_order": 0.7, "charge": -0.91, "hydrogen_bonds_accepted": 0, "angle_from_the_leaving_atom": 119}], "other_changing_bonds": [{"atoms": "O7–H27", "length_ang": 1.204, "bond_order": 0.41}, {"atoms": "O11–H27", "length_ang": 1.205, "bond_order": 0.42}]}, {"point": "intermediate 3", "what": "an adduct", "molecules": "Si₃H₁₀O₅ + 3 H₂O", "free_energy_at_25_C_kJ_per_mol": {"ωB97M-V": 49.5, "PBE0-D3(BJ)": 52.2, "r²SCAN-D4": 46.3, "LC-ωPBE-D3(BJ)": 50.8, "ωB97M-V in C-PCM": 51.7}, "energy_without_thermal_terms_by_ωB97M-V_kJ_per_mol": -9.4, "centre": "Si2", "centre's_charge": 1.87, "centre's_neighbours": [{"atoms": "Si2–O7", "group": "OH₂, which leaves", "length_ang": 1.957, "bond_order": 0.37, "charge": -0.72, "hydrogen_bonds_accepted": 0}, {"atoms": "Si2–O1", "group": "OH", "length_ang": 1.664, "bond_order": 0.72, "charge": -0.9, "hydrogen_bonds_accepted": 0, "angle_from_the_leaving_atom": 87}, {"atoms": "Si2–O3", "group": "O(Si)", "length_ang": 1.714, "bond_order": 0.59, "charge": -1.03, "hydrogen_bonds_accepted": 0, "angle_from_the_leaving_atom": 180}, {"atoms": "Si2–O5", "group": "O(Si)", "length_ang": 1.659, "bond_order": 0.67, "charge": -1.02, "hydrogen_bonds_accepted": 0, "angle_from_the_leaving_atom": 84}, {"atoms": "Si2–O8", "group": "OH", "length_ang": 1.681, "bond_order": 0.68, "charge": -0.88, "hydrogen_bonds_accepted": 1, "angle_from_the_leaving_atom": 85}]}, {"point": "saddle 4", "what": "Between the two ends of its descents, Si2–O7 breaks.", "unstable_mode_per_cm": "127i", "that_mode_mostly_changes": ["Si2–O7"], "free_energy_at_25_C_kJ_per_mol": {"ωB97M-V": 49.3, "PBE0-D3(BJ)": 54.0, "r²SCAN-D4": 49.0, "LC-ωPBE-D3(BJ)": 52.8, "ωB97M-V in C-PCM": 51.1}, "energy_without_thermal_terms_by_ωB97M-V_kJ_per_mol": -4.3, "note": "By ωB97M-V, with the thermal terms, it lies under a neighbouring minimum, and so is no barrier from that side.", "centre": "Si2", "centre's_charge": 1.9, "centre's_neighbours": [{"atoms": "Si2–O7", "group": "OH₂, which leaves", "length_ang": 2.271, "bond_order": 0.22, "charge": -0.75, "hydrogen_bonds_accepted": 0}, {"atoms": "Si2–O1", "group": "OH", "length_ang": 1.646, "bond_order": 0.75, "charge": -0.9, "hydrogen_bonds_accepted": 0, "angle_from_the_leaving_atom": 81}, {"atoms": "Si2–O3", "group": "O(Si)", "length_ang": 1.673, "bond_order": 0.64, "charge": -1.03, "hydrogen_bonds_accepted": 0, "angle_from_the_leaving_atom": 178}, {"atoms": "Si2–O5", "group": "O(Si)", "length_ang": 1.639, "bond_order": 0.7, "charge": -1.02, "hydrogen_bonds_accepted": 0, "angle_from_the_leaving_atom": 80}, {"atoms": "Si2–O8", "group": "OH", "length_ang": 1.663, "bond_order": 0.7, "charge": -0.88, "hydrogen_bonds_accepted": 1, "angle_from_the_leaving_atom": 81}]}, {"point": "the products' complex", "molecules": "Si₃H₈O₄ + 4 H₂O", "free_energy_at_25_C_kJ_per_mol": {"ωB97M-V": 11.7, "PBE0-D3(BJ)": 6.4, "r²SCAN-D4": 5.2, "LC-ωPBE-D3(BJ)": 12.1, "ωB97M-V in C-PCM": 12.5}, "energy_without_thermal_terms_by_ωB97M-V_kJ_per_mol": -42.3, "centre": "Si2", "centre's_charge": 1.94, "centre's_neighbours": [{"atoms": "Si2–O7", "group": "OH₂, which leaves", "length_ang": 3.665, "bond_order": 0, "charge": -0.75, "hydrogen_bonds_accepted": 2}, {"atoms": "Si2–O1", "group": "OH", "length_ang": 1.626, "bond_order": 0.78, "charge": -0.94, "hydrogen_bonds_accepted": 0}, {"atoms": "Si2–O3", "group": "O(Si)", "length_ang": 1.622, "bond_order": 0.72, "charge": -1.02, "hydrogen_bonds_accepted": 0}, {"atoms": "Si2–O5", "group": "O(Si)", "length_ang": 1.625, "bond_order": 0.71, "charge": -1.02, "hydrogen_bonds_accepted": 0}, {"atoms": "Si2–O11", "group": "OH", "length_ang": 1.636, "bond_order": 0.74, "charge": -0.91, "hydrogen_bonds_accepted": 1}]}], "barrier": {"at_25_C_kJ_per_mol": {"ωB97M-V": 89.9, "PBE0-D3(BJ)": 85.6, "r²SCAN-D4": 77.5, "LC-ωPBE-D3(BJ)": 89.4, "ωB97M-V in C-PCM": 96.6}, "range_over_the_methods_kJ_per_mol": 19.1, "that_range_as_percent_of_ωB97M-V's_barrier": 21, "by_ωB97M-V_it_runs": "from the separate reactants to intermediate 2", "its_parts_by_ωB97M-V_kJ_per_mol": {"energy_in_a_vacuum": 20.5, "the_continuum": -1.6, "zero_point_energy": 15.6, "thermal_enthalpy": -7.2, "minus_T_times_entropy": 62.6}, "the_same_rise_by_the_structures'_B3LYP-D4_kJ_per_mol": 93.1}, "rates": [{"celsius": 25, "barrier_by_ωB97M-V_kJ_per_mol": 89.9, "log10_of_the_rate_per_second_in_pure_water": {"ωB97M-V": -3.0, "PBE0-D3(BJ)": -2.2, "r²SCAN-D4": -0.8, "LC-ωPBE-D3(BJ)": -2.9, "ωB97M-V in C-PCM": -4.1}}, {"celsius": 80, "barrier_by_ωB97M-V_kJ_per_mol": 101.2, "log10_of_the_rate_per_second_in_pure_water": {"ωB97M-V": -2.1, "PBE0-D3(BJ)": -1.5, "r²SCAN-D4": -0.3, "LC-ωPBE-D3(BJ)": -2.0, "ωB97M-V in C-PCM": -3.2}}, {"celsius": 160, "barrier_by_ωB97M-V_kJ_per_mol": 117.5, "log10_of_the_rate_per_second_in_pure_water": {"ωB97M-V": -1.2, "PBE0-D3(BJ)": -0.7, "r²SCAN-D4": 0.3, "LC-ωPBE-D3(BJ)": -1.2, "ωB97M-V in C-PCM": -2.2}}], "another_path": {"mechanism": "associative: the centre takes a new group, and the bond breaks afterwards", "points": ["the reactants' complex", {"point": "saddle 5", "what": "Between the two ends of its descents, Si2–O8 forms, H20 moves from O8 to O9 and H23 moves from O9 to O11.", "unstable_mode_per_cm": "599i", "that_mode_mostly_changes": ["O11–H23", "O9–H23"], "free_energy_at_25_C_kJ_per_mol": {"ωB97M-V": 88.7, "PBE0-D3(BJ)": 81.8, "r²SCAN-D4": 70.8, "LC-ωPBE-D3(BJ)": 86.7, "ωB97M-V in C-PCM": 93.2}, "energy_without_thermal_terms_by_ωB97M-V_kJ_per_mol": 24.6, "note": "By ωB97M-V, with the thermal terms, it lies under a neighbouring minimum, and so is no barrier from that side.", "centre": "Si2", "centre's_charge": 1.86, "centre's_neighbours": [{"atoms": "Si2–O7", "group": "OH, which leaves", "length_ang": 1.698, "bond_order": 0.65, "charge": -0.88, "hydrogen_bonds_accepted": 1}, {"atoms": "Si2–O1", "group": "OH", "length_ang": 1.697, "bond_order": 0.66, "charge": -0.88, "hydrogen_bonds_accepted": 1, "angle_from_the_leaving_atom": 121}, {"atoms": "Si2–O3", "group": "O(Si)", "length_ang": 1.679, "bond_order": 0.65, "charge": -1.01, "hydrogen_bonds_accepted": 0, "angle_from_the_leaving_atom": 120}, {"atoms": "Si2–O5", "group": "O(Si)", "length_ang": 1.761, "bond_order": 0.56, "charge": -1.04, "hydrogen_bonds_accepted": 0, "angle_from_the_leaving_atom": 91}, {"atoms": "Si2–O8", "group": "OH", "length_ang": 1.792, "bond_order": 0.52, "charge": -0.85, "hydrogen_bonds_accepted": 1, "angle_from_the_leaving_atom": 87}], "other_changing_bonds": [{"atoms": "O8–H20", "length_ang": 1.477, "bond_order": 0.21}, {"atoms": "O9–H20", "length_ang": 1.045, "bond_order": 0.62}, {"atoms": "O9–H23", "length_ang": 1.19, "bond_order": 0.44}, {"atoms": "O11–H23", "length_ang": 1.233, "bond_order": 0.4}]}, "intermediate 2", "saddle 3", "intermediate 3", "saddle 4", "the products' complex"], "barrier_at_25_C_kJ_per_mol": {"ωB97M-V": 89.9, "PBE0-D3(BJ)": 85.6, "r²SCAN-D4": 77.5, "LC-ωPBE-D3(BJ)": 89.4, "ωB97M-V in C-PCM": 95.8}}, "other_saddles_or_held_points": {"about": "These are the structures' own B3LYP-D4 energies, with no thermal terms, above the reactants' complex. None is on the paths above.", "list": [{"between": ["the products' complex", "intermediate 2"], "is_a_saddle": true, "energy_kJ_per_mol": 83.2, "changing_bonds_ang": ["O–H 1.50", "O–H 1.23", "O–H 1.19", "O–H 1.04"]}, {"between": ["intermediate 3", "intermediate 1"], "is_a_saddle": true, "energy_kJ_per_mol": 87.6, "changing_bonds_ang": ["O–H 1.20", "O–H 1.59", "O–H 1.21"]}, {"between": ["the reactants' complex", "intermediate 3"], "is_a_saddle": true, "energy_kJ_per_mol": 92.9, "changing_bonds_ang": ["O–H 1.52", "O–H 1.03", "O–H 1.17", "O–H 1.52", "O–H 1.04", "O–H 1.26"]}]}, "starts_in_the_search": 9901, "series": ["Si–OH, with OH or OSiH₃ on the centre, in which what changes is the number of OSiH₃ groups on the centre", "Si(OSiH₃)₂(OH)–OH with each etchant"], "structures_ang": {"the separate cluster": ["O -2.441 0.734 0.450", "Si -0.810 0.674 0.385", "O -0.113 2.071 0.872", "O -0.294 0.429 -1.129", "Si 0.935 0.482 -2.228", "O -0.396 -0.566 1.340", "Si 0.429 -1.984 1.510", "H -2.897 1.464 0.005", "H -0.295 2.407 1.763", "H 0.892 1.777 -2.947", "H 2.237 0.339 -1.533", "H 0.745 -0.633 -3.183", "H 1.373 -1.848 2.644", "H 1.174 -2.278 0.263", "H -0.540 -3.069 1.789"], "the reactants' complex": ["O 0.388 0.848 -1.178", "Si 0.912 -0.414 -0.291", "O 2.532 -0.347 -0.309", "Si 3.949 -1.145 -0.577", "O 0.444 -1.841 -0.915", "Si -0.651 -2.714 -1.780", "O 0.318 -0.374 1.230", "O -1.330 3.396 1.033", "O 0.422 1.931 2.515", "O -2.477 -0.603 1.166", "O -2.213 1.401 -0.648", "H -0.569 1.089 -1.087", "H 4.326 -1.914 0.633", "H 4.991 -0.137 -0.874", "H 3.799 -2.072 -1.725", "H 0.042 -3.897 -2.338", "H -1.205 -1.886 -2.878", "H -1.752 -3.153 -0.889", "H 0.398 0.488 1.739", "H -2.068 3.742 1.558", "H -1.736 2.741 0.416", "H 1.290 2.358 2.445", "H -0.199 2.513 2.002", "H -2.733 -1.482 0.849", "H -1.501 -0.649 1.288", "H -2.472 0.645 -0.059", "H -2.903 1.478 -1.324"], "saddle 1": ["O -1.260 -0.462 -0.231", "Si 0.255 -0.315 -0.897", "O 1.157 0.923 -0.309", "Si 1.413 2.492 -0.744", "O -0.179 0.289 -2.396", "Si 0.221 0.115 -3.976", "O 1.049 -1.665 -1.406", "O -2.027 -0.117 2.372", "O -1.085 -2.739 2.351", "O 0.487 0.779 3.057", "O 0.844 -1.171 1.123", "H -1.968 -0.235 -0.854", "H 0.130 3.235 -0.795", "H 2.075 2.570 -2.069", "H 2.292 3.093 0.285", "H -0.280 -1.177 -4.510", "H 1.692 0.171 -4.165", "H -0.408 1.225 -4.731", "H 1.472 -2.188 -0.710", "H -1.837 -0.159 1.403", "H -2.908 0.275 2.460", "H -1.575 -1.912 2.557", "H -0.796 -3.083 3.210", "H 0.648 1.687 2.758", "H -0.479 0.634 2.929", "H 0.211 -1.826 1.504", "H 0.857 -0.438 1.785"], "intermediate 1": ["O -1.961 0.514 1.119", "Si -0.742 0.046 0.088", "O -0.153 -1.504 0.133", "Si -0.375 -2.808 -0.848", "O -1.804 -0.207 -1.232", "Si -3.417 -0.245 -1.482", "O 0.189 1.194 -0.712", "O 2.869 0.660 -1.102", "O 0.899 2.928 2.110", "O 0.481 0.344 1.593", "O 2.898 -0.699 1.255", "H -1.709 0.677 2.039", "H 0.066 -2.522 -2.235", "H 0.458 -3.903 -0.294", "H -1.792 -3.246 -0.865", "H -4.030 1.101 -1.328", "H -4.105 -1.179 -0.553", "H -3.655 -0.710 -2.873", "H -0.171 1.402 -1.588", "H 1.925 0.923 -0.987", "H 3.370 1.489 -1.076", "H 1.222 3.371 1.309", "H 1.582 3.099 2.778", "H 1.373 -0.107 1.502", "H 0.669 1.303 1.802", "H 2.884 -1.652 1.077", "H 3.029 -0.270 0.371"], "saddle 2": ["O 1.902 -1.227 1.844", "Si 0.936 -0.749 0.553", "O -0.472 0.178 0.769", "Si -0.797 1.508 1.691", "O 0.003 -2.240 0.630", "Si -1.534 -2.540 1.080", "O 1.388 -1.095 -1.050", "O 1.866 0.776 0.485", "O -1.911 0.545 -1.636", "O 1.511 2.436 -1.389", "O 0.495 0.742 -2.774", "H 1.668 -2.110 2.163", "H -0.468 2.761 0.968", "H -0.049 1.463 2.970", "H -2.253 1.493 1.974", "H -1.716 -4.015 1.138", "H -2.531 -2.002 0.116", "H -1.856 -1.990 2.425", "H 1.042 -1.957 -1.328", "H 2.816 0.658 0.629", "H 0.889 -0.024 -2.265", "H -1.518 0.290 -0.773", "H -2.465 -0.208 -1.894", "H 0.873 3.112 -1.104", "H 1.679 1.812 -0.570", "H -0.469 0.705 -2.510", "H 0.970 1.678 -2.143"], "intermediate 2": ["O 2.371 0.486 -1.015", "Si 0.858 -0.016 -0.284", "O 1.484 -1.553 -0.048", "Si 2.885 -2.350 -0.356", "O -0.666 -0.612 0.480", "Si -0.905 -2.149 1.036", "O -0.052 0.342 -1.673", "O -2.545 1.022 0.693", "O 0.945 1.150 0.948", "O -2.431 1.611 -1.804", "O -1.042 2.681 1.955", "H 2.410 1.403 -1.323", "H 3.181 -2.404 -1.809", "H 2.704 -3.737 0.140", "H 4.036 -1.741 0.356", "H -0.828 -3.177 -0.030", "H -2.297 -2.155 1.564", "H -0.003 -2.516 2.154", "H 0.500 0.650 -2.406", "H -2.649 1.330 -0.275", "H -2.090 1.781 1.203", "H -1.779 0.295 0.626", "H 1.759 1.672 0.904", "H -3.050 1.118 -2.365", "H -1.568 1.119 -1.856", "H -0.251 2.183 1.616", "H -0.976 3.569 1.570"], "saddle 3": ["O 2.065 0.343 1.300", "Si 0.551 0.804 0.740", "O 0.169 1.654 2.212", "Si -0.124 3.201 2.628", "O 0.798 -0.154 -0.716", "Si 1.951 -1.235 -1.146", "O -0.813 -0.235 1.074", "O -1.894 -2.474 -2.175", "O 0.307 2.200 -0.161", "O -1.105 0.068 -2.647", "O -1.318 -2.474 0.350", "H 2.266 0.693 2.180", "H 0.999 4.108 2.267", "H -1.365 3.734 2.004", "H -0.298 3.256 4.104", "H 3.285 -0.606 -1.314", "H 2.069 -2.351 -0.172", "H 1.544 -1.808 -2.456", "H -1.275 -0.034 1.904", "H -1.513 -2.517 -0.651", "H -1.644 -1.548 -2.440", "H 0.463 2.084 -1.109", "H -1.321 -3.055 -2.699", "H -0.424 0.058 -1.927", "H -1.774 0.704 -2.354", "H -0.566 -3.065 0.522", "H -1.036 -1.352 0.684"], "intermediate 3": ["O 2.201 0.460 -0.302", "Si 0.570 0.129 -0.334", "O 0.516 0.013 -2.043", "Si 1.529 0.256 -3.299", "O -0.541 1.355 -0.213", "Si -1.489 2.109 -1.329", "O 0.629 0.249 1.619", "O 0.011 -1.436 -0.079", "O 1.785 -1.828 2.827", "O -1.749 0.429 2.778", "O -2.387 -1.739 1.266", "H 2.585 0.664 0.562", "H 2.112 1.623 -3.291", "H 0.752 0.087 -4.554", "H 2.645 -0.726 -3.304", "H -2.304 3.104 -0.590", "H -0.677 2.818 -2.348", "H -2.397 1.152 -2.005", "H 1.068 -0.522 2.077", "H -0.089 -1.920 -0.913", "H -2.243 1.216 2.503", "H 2.715 -1.670 3.055", "H 1.805 -2.589 2.225", "H -2.142 -0.321 2.263", "H -0.262 0.380 2.063", "H -3.095 -1.619 0.615", "H -1.549 -1.674 0.749"], "saddle 4": ["O 2.314 0.420 -0.350", "Si 0.716 0.055 -0.500", "O 0.676 -0.178 -2.157", "Si 1.532 0.231 -3.493", "O -0.358 1.280 -0.320", "Si -1.614 1.884 -1.199", "O 0.819 0.322 1.752", "O 0.152 -1.435 -0.023", "O 1.542 -2.019 2.998", "O -1.715 0.777 2.719", "O -2.360 -1.404 1.193", "H 2.600 0.671 0.540", "H 1.868 1.677 -3.492", "H 0.697 -0.071 -4.682", "H 2.791 -0.551 -3.577", "H -1.122 2.546 -2.431", "H -2.556 0.799 -1.570", "H -2.310 2.876 -0.348", "H 1.087 -0.507 2.218", "H 0.071 -2.060 -0.761", "H -2.110 1.582 2.350", "H 2.474 -2.056 3.265", "H 1.445 -2.735 2.351", "H -2.083 0.036 2.176", "H -0.071 0.554 2.117", "H -2.998 -1.234 0.482", "H -1.487 -1.458 0.741"], "the products' complex": ["O 1.604 0.303 -0.887", "Si 0.642 -0.920 -0.418", "O 1.391 -2.303 -0.817", "Si 1.330 -3.760 -1.579", "O -0.797 -0.912 -1.174", "Si -2.003 -0.117 -1.958", "O 1.343 2.529 0.604", "O -1.326 2.858 0.714", "O 1.944 0.729 2.589", "O -2.008 0.472 1.863", "O 0.332 -0.857 1.187", "H 1.538 1.170 -0.407", "H 1.065 -4.825 -0.583", "H 0.256 -3.756 -2.601", "H 2.640 -4.002 -2.228", "H -3.267 -0.301 -1.207", "H -1.687 1.329 -2.052", "H -2.146 -0.685 -3.319", "H 1.793 3.360 0.387", "H -1.690 2.882 -0.185", "H 0.367 2.733 0.631", "H 1.794 1.510 2.004", "H 1.581 0.980 3.452", "H -2.778 0.021 1.485", "H -1.639 1.998 1.095", "H 0.959 -0.343 1.773", "H -1.236 -0.094 1.630"], "saddle 5": ["O -1.273 1.131 -0.543", "Si 0.241 0.410 -0.280", "O 1.324 0.268 -1.555", "Si 1.849 -0.950 -2.521", "O 0.933 1.966 0.167", "Si 2.204 2.785 -0.443", "O 0.641 -0.236 1.238", "O -0.499 -1.179 -0.654", "O -1.451 -2.870 0.946", "O -3.178 0.417 1.333", "O -1.462 -1.146 2.628", "H -1.220 2.096 -0.473", "H 2.964 -0.409 -3.336", "H 2.355 -2.100 -1.728", "H 0.784 -1.429 -3.438", "H 2.007 3.197 -1.859", "H 3.480 2.024 -0.357", "H 2.370 4.025 0.363", "H 1.165 0.395 1.753", "H -1.020 -2.236 0.236", "H -1.084 -1.148 -1.425", "H -0.805 -3.569 1.144", "H -1.506 -2.112 1.862", "H -2.549 0.707 0.625", "H -3.469 1.235 1.765", "H -0.623 -0.735 2.275", "H -2.180 -0.538 2.277"]}, "run_times": ["search by a learned potential (OrbMol-v2) plus a model of solvation (27 atoms): 788 s on 32 vCPUs (AMD EPYC).", "convergence of saddles, with the descents to their ends, by B3LYP-D4 in C-PCM water, in PySCF, 8 runs (27 atoms): 455 to 1,330 s each on 8 vCPUs (AMD EPYC).", "relaxation of the lowest candidates by B3LYP-D4 in C-PCM water, in PySCF, 6 runs (27 atoms): 40 to 881 s each on 8 vCPUs (AMD EPYC, Intel Xeon).", "vibrations by B3LYP-D4 in C-PCM water, in PySCF, 11 runs (15 to 27 atoms): 145 to 1,551 s each on 16 vCPUs (AMD EPYC, Intel Xeon).", "def2-TZVPD single points in PySCF, in four functionals in SMD water, and in ωB97M-V also in C-PCM and a vacuum, 15 runs (3 to 27 atoms): 18 to 1,696 s each on 4 vCPUs (AMD EPYC, Intel Xeon).", "search by a learned potential (OrbMol-v2) plus a model of solvation, 2 runs (12 to 15 atoms): 133 to 287 s each on 16 vCPUs (AMD EPYC).", "relaxation of the lowest candidates by B3LYP-D4 in C-PCM water, in PySCF, 3 runs (3 to 15 atoms): 17 to 315 s each on 4 vCPUs (AMD EPYC, Intel Xeon).", "vibrations by B3LYP-D4 in C-PCM water, in PySCF, 2 runs (3 to 12 atoms): 7 to 235 s each on 4 vCPUs (AMD EPYC, Intel Xeon).", "search by a learned potential (OrbMol-v2) plus a model of solvation (3 atoms): 10 s on 4 vCPUs (AMD EPYC)."]}